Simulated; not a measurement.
{"series": "Adsorption of the compounds MCl4 on amorphous Si₃N₄ with 4.3 NH₂ and 4.3 NH per nm², beyond DFT", "what_changes": "the central atom M", "about": "These values are gathered from the members' own records, and the series may have further members that aren't given here. A pair of members is compared in the methods that have both. The methods disagree on it if two put it in opposite orders, each by more than any stated margin, and it's otherwise too close to tell if one is within that margin. Signs are counted likewise. A percentage is null where the mean size is within the margin. Agreement between methods doesn't show that they're right.", "quantities": [{"quantity": "adsorption energy, in eV", "methods_and_checks": ["Plane-wave PAW DFT, with one adsorbate in a periodic slab's cell. A learned potential proposed the poses, r²SCAN+rVV10 relaxed the best, and the other functionals took its lowest structure, which they relaxed again on metals and left as it was elsewhere, so another form may be lower in them. Each value is for the lowest structure found in which the adsorbate stays whole, counted from the clean slab and the free adsorbate, and is negative for binding. A member that reacted in every start, or in effect in its lowest structure, is missing. Reactions weren't searched for and no barrier was calculated, so a member with no remark on a lower product may be only metastable too. Members can also differ in their cell, as each one's coverage shows, and unlike surfaces in their slab's thickness and in how fully they're ended. The methods beyond DFT are single points on r²SCAN+rVV10's structures. The RPA takes the whole slab and PBEsol's orbitals, and rSE adds renormalised single excitations. A CCSD(T)-corrected value is RPA+rSE's on the slab, or failing that r²SCAN+rVV10's, plus CCSD(T)'s difference from it on a capped cluster."], "members": [{"member": "SiCl4", "note": "0.9 per nm²; Si bonded to the surface's N at 1.70 Å, hydrogen-bonded, with 1 N–H bond of the slab opened; counted from a metastable form of the clean slab; in r²SCAN+rVV10 its class is unchecked against measurements; in RPA+rSE its class is unchecked against measurements", "RPA+rSE": -1.01, "RPA": -0.79, "r²SCAN+rVV10": -1.07, "rev-vdW-DF2": -1.02, "RPBE-D3": -0.95, "HSE06-D3": -1.34, "ωB97M-V": -1.14}, {"member": "HfCl4", "note": "0.9 per nm²; Hf bonded to the surface's N at 2.32 Å, hydrogen-bonded; counted from a metastable form of the clean slab; in r²SCAN+rVV10 its class is unchecked against measurements; in CCSD(T) its class is unchecked against measurements", "CCSD(T)-corrected": -2.04, "RPA+rSE": -2.16, "RPA": -1.86, "r²SCAN+rVV10": -2.07, "rev-vdW-DF2": -1.84, "RPBE-D3": -1.83, "HSE06-D3": -2.35, "ωB97M-V": -2.29}], "agreement": {"margin": 0.05, "all methods": {"on_each_member's_sign": {"agree": 2, "disagree": 0}, "on_each_pair's_order": {"agree": 1, "disagree": 0}}, "RPA against RPA+rSE": {"on_each_member's_sign": {"agree": 2, "disagree": 0}, "on_each_pair's_order": {"agree": 1, "disagree": 0}, "mean_difference": 0.26, "mean_absolute_difference_as_percent_of_the_mean_size": 16.4, "mean_absolute_difference_in_changes_between_members_as_percent_of_their_mean_size": 7.0}, "r²SCAN+rVV10 against RPA+rSE": {"on_each_member's_sign": {"agree": 2, "disagree": 0}, "on_each_pair's_order": {"agree": 1, "disagree": 0}, "mean_difference": 0.015, "mean_absolute_difference_as_percent_of_the_mean_size": 4.7, "mean_absolute_difference_in_changes_between_members_as_percent_of_their_mean_size": 13.0}, "rev-vdW-DF2 against RPA+rSE": {"on_each_member's_sign": {"agree": 2, "disagree": 0}, "on_each_pair's_order": {"agree": 1, "disagree": 0}, "mean_difference": 0.155, "mean_absolute_difference_as_percent_of_the_mean_size": 10.4, "mean_absolute_difference_in_changes_between_members_as_percent_of_their_mean_size": 28.7}, "RPBE-D3 against RPA+rSE": {"on_each_member's_sign": {"agree": 2, "disagree": 0}, "on_each_pair's_order": {"agree": 1, "disagree": 0}, "mean_difference": 0.195, "mean_absolute_difference_as_percent_of_the_mean_size": 12.3, "mean_absolute_difference_in_changes_between_members_as_percent_of_their_mean_size": 23.5}, "HSE06-D3 against RPA+rSE": {"on_each_member's_sign": {"agree": 2, "disagree": 0}, "on_each_pair's_order": {"agree": 1, "disagree": 0}, "mean_difference": -0.26, "mean_absolute_difference_as_percent_of_the_mean_size": 16.4, "mean_absolute_difference_in_changes_between_members_as_percent_of_their_mean_size": 12.2}, "ωB97M-V against RPA+rSE": {"on_each_member's_sign": {"agree": 2, "disagree": 0}, "on_each_pair's_order": {"agree": 1, "disagree": 0}, "mean_difference": -0.13, "mean_absolute_difference_as_percent_of_the_mean_size": 8.2, "mean_absolute_difference_in_changes_between_members_as_percent_of_their_mean_size": 0.0}}}]}